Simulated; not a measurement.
{"material": "Fm-3m NbN(100) on Fm-3m K₂O(111)", "family": "metals on semiconductors and insulators", "design": {"substrate": "K2O", "film": "NbN", "fit": 1}, "method": "One abrupt interface between two stoichiometric slabs in vacuum, at 0 K, with the film strained to the substrate. Indices are on the axes of each space group's standard setting. Each crystal was relaxed beforehand in r²SCAN+rVV10 in VASP. The learned potential PET-MAD ranked its faces and endings, and with D3 chose the arrangement, and but for magnetic metals and some other magnets set the film's thinning and inner displacements and each slab's far face, which DFT holds as they are. r²SCAN+rVV10 in our DFT code (PAW, 480 eV, dipole correction) relaxed up to 6 Å on each side of the interface, and the same atoms of each slab alone, for up to three pairs of endings. The values are those of the pair with the highest work of separation less the cost of its two cuts, which is the potential's less what the bare slabs gain in DFT. Band edges are those of the unstrained bulk crystals in HSE06, plus any spin–orbit shift from r²SCAN in VASP, lined up by the atoms' potentials in each slab's middle, and followed to the interface along any field there.", "check_against_measurements": {"summary": "The barriers were compared with published measurements on 249 pairs, whatever face was measured and with a pair's two barriers related by its measured gap, and were 0.45 eV off for electrons and 0.53 for holes (root mean square), with the largest misses on wide gaps. Their differences between two substrates under one metal beat predicting none, though for electrons only narrowly without the gaps of over 5 eV, but those between two metals on one substrate didn't: they were 0.44 eV off against 0.38, though 70% of those measured at 0.2 eV or more had the right sign. The works were compared with those of 62 pairs, mostly from liquid drops on ceramics or glass and then raised by 28% (the median by which the solid metals' calculated surface energies exceed their liquids' measured surface tensions), and were 0.76 J/m² too high on average, most of all on nitrides, SiC and diamond, and their differences were worse than predicting none (1.04 against 0.54 J/m²). The dipole is unchecked. Where two metals' barriers were calculated to differ by 0.65 eV or more, the measured difference was typically a third of that, so a ranking of metals is the calculation's, and may not hold in real contacts. The 25 electron barriers that were calculated at 0.6 eV or less, with 1.5 eV or more for holes, were 0.5 eV too low on average. About a fifth of the library was added after this comparison: most of its magnets, ordered alloys and semimetals, every crystal of over 24 atoms, and those with Pr, Nd or a noble gas. Eleven electron barriers with those metals, seven of them Cr's, were then 0.77 eV off, or 0.43 without Cr on BN, which was 2.2 eV too low. Three more were stopped unfinished.", "properties": {"electron barrier": {"bar": "missed, with an error in a change of substrate of 0.63 eV, against a bar of 0.40 and 1.31 for predicting no change", "least_change_taken_as_resolved": "0.65 eV"}, "hole barrier": {"bar": "missed, with an error in a change of substrate of 0.80 eV, against a bar of 0.40 and 1.71 for predicting no change", "least_change_taken_as_resolved": "0.8 eV"}}, "failed": {"a barrier's change between two metals on one substrate": "an error of 0.44 eV, against a bar of 0.40 and 0.38 for predicting no change", "work of separation": "an error in a change of 1.04 J/m², against a bar of 0.45 and 0.54 for predicting no change"}}, "known_limit": "Against measurements of liquid metals on crystals with a gap, this method's works of separation did worse than predicting no change. They are those of ideal, clean faces, and can be many times the measured ones, above all on diamond, SiC and nitrides. Our DFT code often warns that a k-mesh, which is shifted off Γ, lacks the crystal's symmetry. For 107 bulk crystals with that warning, the HSE06 gaps were within 0.1 eV of VASP's. Its effect on the slabs is untested.", "warnings": ["Nothing tests how far the two crystals would react in time, or whether this interface could be grown. Other faces, endings or oxygen contents can give very different values."], "caution": "Some of these results are doubtful; see the notes after them.", "substrate": {"formula": "K2O", "space_group": "Fm-3m", "lattice_lengths_A": [6.331, 6.331, 6.331], "face": "(111)", "cells_in_the_ending": 1, "outer_planes_before_relaxing": "K, O at 0.9 Å, K at 1.8 Å", "on_the_relaxed_bare_face": "each element's outermost atom lies at a depth of 0.0 Å for K and 1.0 Å for O", "hse06_gap_eV": 3.22, "r2scan_rvv10_gap_without_spin_orbit_coupling_eV": 2.21, "spin_orbit_coupling_included": false, "bare_ionisation_energy_eV": 2.74, "bare_electron_affinity_eV": -0.47}, "film": {"formula": "NbN", "space_group": "Fm-3m", "lattice_lengths_A": [4.404, 4.404, 4.404], "face": "(100)", "cells_in_the_ending": 1, "outer_planes_before_relaxing": "NbN, NbN at 2.2 Å", "on_the_relaxed_bare_face": "each element's outermost atom lies at a depth of 0.0 Å for N and 0.3 Å for Nb", "note": "The lattice lengths are the unstrained crystal's, and the bare levels the strained film's.", "bare_work_function_eV": 3.18}, "fit": "9 cells of NbN(100) on 5 of K₂O(111), with [001] along [10-1], in 86.8 Å² and 183 atoms; the film is strained by +1.7% and −2.2% in the plane and +0.4% along its normal", "values": {"electron_barrier_eV": 2.46, "hole_barrier_eV": 0.76, "work_of_separation_J_per_m2": 0.38, "shortest_distance_across_A": 3.04, "interface_dipole_eV": 1.2}, "standard_errors": {}, "definitions": {"electron_barrier_eV": "The substrate's conduction edge less the Fermi level.", "hole_barrier_eV": "The Fermi level less the substrate's valence edge.", "work_of_separation_J_per_m2": "The energy to part the interface into two relaxed slabs, with the film still strained.", "shortest_distance_across_A": "The shortest distance between an atom of the substrate and one of the film.", "interface_dipole_eV": "How far joining raises the film's levels against the substrate's, from where a common vacuum level puts them."}, "search": ["the learned potential PET-MAD, with D3's dispersion, relaxed 32 placings, and has a work of separation of 0.38 J/m² for this one", "K₂O ends, before relaxing and in one cell of its face, in K, O at 0.9 Å, K at 1.8 Å", "NbN ends, before relaxing and in one cell of its face, in NbN, NbN at 2.2 Å"], "other_endings": [], "bonding": "shortest distance across 3.04 Å (N–K, the film's atom first); contacts within 1.17 times their covalent radii and 0.7 Å of both atoms' shortest: N–K 5.8 per nm² at 3.04–3.20 Å, Nb–K 8.1 per nm² at 3.45–3.65 Å", "structure": {"cell_A": [[4.477, 0.0, 0.0], [-2.239, 19.386, 0.0], [0.0, 0.0, 44.8]], "symbols": "K O K K O K K O K K O K K O K K O K K O K K O K K O K K O K K O K K O K K O K K O K K O K K O K K O K K O K K O K K O K K O K K O K K O K K O K K O K Nb N Nb N Nb N Nb N Nb N Nb N Nb N Nb N Nb N Nb N Nb N Nb N Nb N Nb N Nb N Nb N Nb N Nb N Nb N Nb N Nb N Nb N Nb N Nb N Nb N Nb N Nb N Nb N Nb N Nb N Nb N Nb N Nb N Nb N Nb N Nb N Nb N Nb N Nb N Nb N Nb N Nb N Nb N Nb N Nb N Nb N Nb N Nb N Nb N Nb N Nb N Nb N Nb N Nb N", "substrate_atoms": 75, "positions_from_the_learned_potential_A": [[2.24, 1.28, 6.98], [0.0, 2.58, 8.02], [-2.24, 19.38, 8.93], [-0.0, 2.58, 10.75], [-2.24, 19.38, 11.67], [2.24, 1.29, 12.56], [-0.0, 0.0, 14.39], [2.24, 1.29, 15.31], [0.0, 2.58, 16.22], [2.24, 1.29, 18.05], [-0.0, 2.58, 18.92], [2.22, 19.39, 19.86], [0.01, 2.58, 21.71], [4.41, 0.01, 22.52], [2.24, 1.3, 23.54], [0.0, 5.16, 6.98], [2.24, 6.46, 8.02], [2.24, 3.87, 8.93], [2.24, 6.46, 10.75], [2.24, 3.87, 11.67], [-0.0, 5.17, 12.56], [2.24, 3.88, 14.39], [-0.0, 5.17, 15.31], [2.24, 6.46, 16.22], [-0.0, 5.17, 18.05], [2.24, 6.46, 18.92], [2.24, 3.88, 19.87], [2.27, 6.46, 21.72], [2.26, 3.87, 22.53], [0.06, 5.16, 23.54], [2.24, 9.04, 6.98], [0.0, 10.33, 8.02], [0.0, 7.75, 8.93], [-0.0, 10.34, 10.75], [0.0, 7.75, 11.67], [2.24, 9.05, 12.56], [-0.0, 7.75, 14.39], [2.24, 9.05, 15.31], [0.0, 10.34, 16.22], [2.24, 9.05, 18.05], [-0.01, 10.34, 18.92], [0.01, 7.75, 19.87], [-0.04, 10.34, 21.71], [0.01, 7.75, 22.53], [2.16, 9.05, 23.54], [0.0, 12.92, 6.98], [2.24, 14.21, 8.02], [2.24, 11.63, 8.93], [2.24, 14.21, 10.75], [2.24, 11.63, 11.67], [-0.0, 12.92, 12.56], [2.24, 11.63, 14.39], [-0.0, 12.92, 15.31], [2.24, 14.22, 16.22], [-0.0, 12.92, 18.05], [2.25, 14.22, 18.92], [2.22, 11.64, 19.87], [2.29, 14.23, 21.72], [2.21, 11.63, 22.53], [0.08, 12.93, 23.53], [2.24, 16.79, 6.98], [0.0, 18.09, 8.02], [0.0, 15.5, 8.93], [-0.0, 18.09, 10.75], [0.0, 15.51, 11.67], [2.24, 16.8, 12.56], [-0.0, 15.51, 14.39], [2.24, 16.8, 15.31], [0.0, 18.09, 16.22], [2.24, 16.8, 18.05], [-0.01, 18.09, 18.92], [0.02, 15.51, 19.87], [-0.05, 18.1, 21.71], [0.03, 15.52, 22.55], [2.17, 16.82, 23.55], [1.1, 0.01, 37.54], [3.34, 0.01, 37.82], [3.34, 0.01, 35.62], [1.1, 0.01, 35.43], [1.09, 0.01, 33.26], [3.33, 0.01, 33.26], [3.47, 0.07, 31.16], [1.23, 0.04, 30.98], [1.21, 0.06, 28.71], [3.45, 0.04, 28.91], [3.33, 0.06, 26.78], [1.1, 0.07, 26.48], [1.1, 4.32, 37.54], [3.34, 4.32, 37.82], [3.34, 4.32, 35.62], [1.1, 4.32, 35.43], [1.09, 4.32, 33.26], [3.33, 4.32, 33.26], [3.13, 4.42, 31.17], [0.89, 4.35, 30.99], [0.94, 4.39, 28.7], [3.16, 4.35, 28.91], [3.26, 4.35, 26.79], [1.02, 4.38, 26.46], [3.34, 2.17, 37.54], [1.1, 2.17, 37.82], [1.1, 2.17, 35.62], [3.34, 2.16, 35.43], [3.33, 2.16, 33.26], [1.09, 2.16, 33.26], [0.91, 2.17, 31.16], [3.15, 2.24, 30.99], [3.2, 2.18, 28.7], [0.95, 2.22, 28.92], [1.04, 2.23, 26.79], [3.28, 2.2, 26.45], [1.1, 8.63, 37.54], [3.34, 8.63, 37.82], [3.34, 8.63, 35.62], [1.1, 8.63, 35.43], [1.09, 8.63, 33.26], [3.33, 8.63, 33.26], [3.16, 8.69, 31.16], [0.93, 8.68, 30.99], [0.95, 8.68, 28.73], [3.18, 8.67, 28.92], [3.38, 8.67, 26.8], [1.12, 8.69, 26.49], [3.34, 6.47, 37.54], [1.1, 6.47, 37.82], [1.1, 6.47, 35.62], [3.34, 6.47, 35.43], [3.33, 6.47, 33.26], [1.09, 6.47, 33.26], [1.22, 6.52, 31.16], [3.46, 6.55, 30.99], [3.44, 6.51, 28.72], [1.2, 6.53, 28.92], [1.06, 6.53, 26.79], [3.3, 6.52, 26.48], [1.1, 12.94, 37.54], [-1.14, 12.94, 37.82], [-1.14, 12.94, 35.62], [1.1, 12.93, 35.43], [1.09, 12.93, 33.26], [-1.15, 12.93, 33.26], [-1.31, 12.99, 31.16], [0.93, 12.99, 30.99], [0.95, 12.98, 28.71], [-1.29, 12.98, 28.92], [-1.19, 12.98, 26.8], [1.04, 12.99, 26.46], [-1.14, 10.78, 37.54], [1.1, 10.78, 37.82], [1.1, 10.78, 35.62], [-1.14, 10.78, 35.43], [-1.15, 10.78, 33.26], [1.09, 10.78, 33.26], [1.24, 10.84, 31.16], [-1.01, 10.84, 30.99], [-1.03, 10.83, 28.72], [1.21, 10.83, 28.92], [1.06, 10.84, 26.79], [-1.16, 10.82, 26.49], [1.1, 17.24, 37.54], [-1.14, 17.24, 37.82], [-1.14, 17.24, 35.62], [1.1, 17.24, 35.43], [1.09, 17.24, 33.26], [-1.15, 17.24, 33.26], [-1.31, 17.29, 31.16], [0.94, 17.29, 30.99], [0.96, 17.28, 28.72], [-1.29, 17.29, 28.92], [-1.1, 17.3, 26.8], [1.13, 17.29, 26.48], [-1.14, 15.09, 37.54], [1.1, 15.09, 37.82], [1.1, 15.09, 35.62], [-1.14, 15.09, 35.43], [-1.15, 15.09, 33.26], [1.09, 15.09, 33.26], [1.24, 15.14, 31.16], [-1.0, 15.14, 30.99], [-1.02, 15.13, 28.72], [1.21, 15.13, 28.91], [1.04, 15.13, 26.78], [-1.18, 15.14, 26.49]], "relaxed_positions_A": [[2.24, 1.28, 6.98], [0.0, 2.58, 8.02], [-2.24, 19.38, 8.93], [-0.0, 2.58, 10.75], [-2.24, 19.38, 11.67], [2.24, 1.29, 12.56], [0.0, 0.0, 14.39], [2.24, 1.29, 15.31], [0.0, 2.58, 16.22], [2.24, 1.29, 18.05], [0.0, 2.59, 18.95], [2.22, 19.39, 19.86], [0.01, 2.58, 21.71], [4.42, 0.0, 22.55], [2.24, 1.3, 23.56], [0.0, 5.16, 6.98], [2.24, 6.46, 8.02], [2.24, 3.87, 8.93], [2.24, 6.46, 10.75], [2.24, 3.87, 11.67], [0.0, 5.17, 12.56], [2.24, 3.88, 14.39], [0.0, 5.17, 15.31], [2.24, 6.46, 16.22], [0.0, 5.17, 18.05], [2.24, 6.46, 18.95], [2.24, 3.88, 19.86], [2.26, 6.46, 21.72], [2.27, 3.87, 22.56], [0.05, 5.16, 23.57], [2.24, 9.04, 6.98], [0.0, 10.33, 8.02], [0.0, 7.75, 8.93], [-0.0, 10.34, 10.75], [0.0, 7.75, 11.67], [2.24, 9.05, 12.56], [0.0, 7.75, 14.39], [2.24, 9.05, 15.31], [0.0, 10.34, 16.22], [2.24, 9.05, 18.05], [-0.01, 10.34, 18.95], [0.01, 7.75, 19.86], [-0.06, 10.33, 21.7], [0.0, 7.75, 22.56], [2.15, 9.04, 23.56], [0.0, 12.92, 6.98], [2.24, 14.21, 8.02], [2.24, 11.63, 8.93], [2.24, 14.21, 10.75], [2.24, 11.63, 11.67], [0.0, 12.92, 12.56], [2.24, 11.63, 14.39], [0.0, 12.92, 15.31], [2.24, 14.22, 16.22], [0.0, 12.92, 18.05], [2.25, 14.22, 18.95], [2.22, 11.63, 19.85], [2.31, 14.22, 21.71], [2.2, 11.62, 22.54], [0.1, 12.92, 23.55], [2.24, 16.79, 6.98], [0.0, 18.09, 8.02], [0.0, 15.5, 8.93], [-0.0, 18.09, 10.75], [0.0, 15.51, 11.67], [2.24, 16.8, 12.56], [0.0, 15.51, 14.39], [2.24, 16.8, 15.31], [0.0, 18.09, 16.22], [2.24, 16.8, 18.05], [-0.01, 18.09, 18.95], [0.03, 15.51, 19.86], [-0.04, 18.1, 21.71], [0.07, 15.5, 22.57], [2.18, 16.82, 23.57], [1.02, 0.05, 37.51], [3.26, 0.05, 37.79], [3.26, 0.05, 35.59], [1.02, 0.05, 35.39], [1.01, 0.05, 33.23], [3.24, 0.05, 33.23], [3.54, 0.08, 31.12], [1.29, -0.03, 30.98], [1.19, 0.05, 28.77], [3.42, 0.05, 28.87], [3.37, 0.04, 26.77], [1.13, 0.05, 26.45], [1.02, 4.36, 37.51], [3.26, 4.36, 37.79], [3.26, 4.36, 35.59], [1.02, 4.35, 35.39], [1.01, 4.35, 33.23], [3.24, 4.35, 33.23], [3.16, 4.46, 31.08], [0.93, 4.29, 31.01], [1.18, 4.36, 28.79], [3.44, 4.38, 28.87], [3.25, 4.33, 26.79], [1.03, 4.36, 26.48], [3.25, 2.2, 37.51], [1.02, 2.2, 37.79], [1.02, 2.2, 35.59], [3.25, 2.2, 35.39], [3.24, 2.2, 33.23], [1.01, 2.2, 33.23], [0.95, 2.08, 31.1], [3.19, 2.25, 31.0], [3.16, 2.21, 28.77], [0.92, 2.21, 28.88], [1.13, 2.21, 26.81], [3.34, 2.2, 26.44], [1.02, 8.66, 37.51], [3.26, 8.66, 37.79], [3.26, 8.66, 35.59], [1.02, 8.66, 35.39], [1.01, 8.66, 33.23], [3.24, 8.66, 33.23], [3.24, 8.75, 31.09], [1.02, 8.64, 30.99], [0.93, 8.67, 28.73], [3.16, 8.71, 28.87], [3.45, 8.65, 26.79], [1.18, 8.68, 26.44], [3.25, 6.51, 37.51], [1.02, 6.51, 37.79], [1.02, 6.51, 35.59], [3.25, 6.51, 35.39], [3.24, 6.51, 33.23], [1.01, 6.51, 33.23], [1.27, 6.45, 31.11], [3.49, 6.59, 30.99], [3.36, 6.56, 28.77], [1.11, 6.52, 28.88], [1.12, 6.53, 26.79], [3.35, 6.5, 26.44], [1.02, 12.97, 37.51], [-1.22, 12.97, 37.79], [-1.22, 12.97, 35.59], [1.02, 12.97, 35.39], [1.01, 12.97, 33.23], [-1.23, 12.97, 33.23], [-1.22, 13.01, 31.09], [1.04, 12.97, 30.98], [0.93, 12.97, 28.73], [-1.3, 12.99, 28.87], [-1.09, 12.98, 26.79], [1.12, 12.98, 26.42], [-1.22, 10.82, 37.51], [1.02, 10.82, 37.79], [1.02, 10.82, 35.59], [-1.22, 10.82, 35.39], [-1.23, 10.82, 33.23], [1.01, 10.82, 33.23], [1.32, 10.81, 31.13], [-0.95, 10.87, 30.98], [-1.03, 10.84, 28.76], [1.21, 10.82, 28.87], [1.11, 10.83, 26.76], [-1.13, 10.82, 26.45], [1.02, 17.28, 37.51], [-1.22, 17.28, 37.79], [-1.22, 17.28, 35.59], [1.02, 17.28, 35.39], [1.01, 17.28, 33.23], [-1.23, 17.28, 33.23], [-1.21, 17.23, 31.09], [1.05, 17.3, 30.98], [0.94, 17.27, 28.73], [-1.29, 17.29, 28.86], [-1.03, 17.29, 26.79], [1.17, 17.28, 26.42], [-1.22, 15.13, 37.51], [1.02, 15.13, 37.79], [1.02, 15.13, 35.59], [-1.22, 15.12, 35.39], [-1.23, 15.12, 33.23], [1.01, 15.12, 33.23], [1.34, 15.13, 31.13], [-0.93, 15.12, 30.97], [-1.03, 15.13, 28.75], [1.21, 15.12, 28.86], [1.08, 15.14, 26.75], [-1.15, 15.14, 26.45]], "largest_force_eV_per_A": 0.064}, "notes_on_the_results": {"warnings": ["Alone, the slab of K₂O has states deep in its gap, as a face that isn't fully reconstructed does. Its bare levels, the dipole and the work may therefore be far from a real surface's, and so may the line-up where the crystals hardly bond."]}, "run_times": ["structure search with the learned potential PET-MAD and D3 (183 atoms): 328 s on 16 vCPUs (AMD EPYC).", "r²SCAN+rVV10 potentials and edges of a bulk crystal in our DFT code (3 atoms): 8 s on 16 vCPUs (AMD EPYC).", "HSE06 band edges of a bulk crystal in our DFT code (3 atoms): 5 s on 16 vCPUs (AMD EPYC).", "r²SCAN+rVV10 relaxation of a slab in our DFT code, 5 runs (75 to 183 atoms): 190 to 4,218 s each on 16 vCPUs (Intel Xeon).", "r²SCAN+rVV10 single point of a slab in our DFT code (183 atoms): 502 s on 60 vCPUs (Intel Xeon).", "r²SCAN+rVV10 single point of a slab in our DFT code, 2 runs (75 to 108 atoms): 97 to 110 s each on 16 vCPUs (Intel Xeon)."]}